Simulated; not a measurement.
{"formula": "Ca4Au9Al13", "space_group": "P-6m2", "property": "plasma frequency and Fermi velocity", "method": {"name": "r²SCAN", "program": "The DFT code and BoltzTraP2 26.3.1", "known_error": "In our tests on 28 metals, its plasma frequencies missed the measured ones by 13% in the median and were mostly too high, most of all in the magnets Fe and FeSn, at 1.7 and 2.6 times the measured."}, "notes": ["BoltzTraP2 interpolated the bands from 690 irreducible k-points. The sums over the Fermi surface are at 300 K, without spin–orbit coupling. The plasma frequency is Drude's, unscreened. All electrons are taken to have one mean free path λ, which isn't calculated. Correlations that make electrons heavier are left out."], "values": {"plasma_frequency_eV": 3.91, "rms_fermi_velocity_1e5_m_per_s": 5.8, "resistivity_times_mean_free_path_1e-16_ohm_m2": 20.0, "lowest_plasma_frequency_eV": 2.77, "highest_plasma_frequency_eV": 5.52, "resistivity_times_mean_free_path_along_best_axis_1e-16_ohm_m2": 10.3, "resistivity_times_mean_free_path_along_worst_axis_1e-16_ohm_m2": 37.6}, "structure": {"cell": {"a": 11.701, "c": 4.181}, "sites": [["Ca", "1a", 0, 0, 0], ["Ca", "3k", 0.4616, 0.5384, 0.5], ["Au", "3j", 0.2106, 0.7894, 0], ["Au", "3j", 0.5794, 0.4206, 0], ["Au", "3k", 0.8777, 0.1223, 0.5], ["Al", "1c", "1/3", "2/3", 0], ["Al", "3k", 0.1347, 0.8653, 0.5], ["Al", "3k", 0.7498, 0.2502, 0.5], ["Al", "6l", 0.3215, 0.0413, 0]], "relaxed_in": "r²SCAN", "starting_structure": "a guess, made by putting other elements into another crystal's structure, and relaxing or resizing it with learned potentials"}, "ground_state": {"method": "r²SCAN", "program": "dft", "energy_above_hull_meV_per_atom": 0, "magnetic_order": "none"}, "notes_on_the_results": {"notes": ["The plasma frequency is 2.77 eV in the ab plane and 5.52 along c, with a root mean square of 3.91. On their own k-mesh, these sums have 0.33 states per eV and atom at the Fermi level.", "The resistivity times λ is 37.6 × 10⁻¹⁶ Ω m² in the ab plane and 10.3 along c, with a harmonic mean of 20.0."]}, "run_times": {"this_property": ["r²SCAN single point with band energies, 9 runs (26 atoms, 160 k-points): from 29 s (bands at 120 k-points) to 3.6 min (bands at 320 k-points) on 16 vCPUs, summing to 14 min.", "BoltzTraP2, band interpolation and Boltzmann transport, 5 runs (26 atoms, 14 bands): from 2 s (24 irreducible k-points) to 10 s (690 irreducible k-points) on 4 vCPUs (AMD EPYC), summing to 22 s.", "Together these used 3.8 vCPU-hours."]}}